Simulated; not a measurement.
{"formula": "Ra2BiIrO6", "space_group": "Fm-3m", "property": "orbital make-up of the electronic states", "method": {"name": "r²SCAN, with Löwdin's projections of the states", "program": "our DFT code", "known_error": "In our tests on 61 crystals, our DFT code and VASP agreed within 0.05 eV on a centre and 1 point on a share nine times in ten, but another choice of orbitals often changes a share by 10 to 60% of itself, and typically moves a centre by 0.1 eV, or by 0.3 for an early metal's d and 0.7 for a metal's p."}, "notes": ["Our DFT code projects the states on free atoms' orbitals, made orthogonal by Löwdin's method, and our own script averages over energy, so counts and shares are approximate.", "A shell's centre is the mean energy of the middle 80% of its filled states, over all its element's atoms, and its marks are the means around their 10% and 90% points. Its count includes its share of the bonds, so a formally empty shell has one too.", "What a shell has below the lowest energy that is counted, as in the 2s bands of N, O and F, is left out, so its count can be short.", "Energies are from the Fermi level, and states are counted down to −12 eV, or −17 for Bi 6s. A shell may have gaps between its marks, so its centre is a mean and needn't be a level. Weight in a distant band can pull a mark far out, and the centre too.", "Densities of states are of both spins, and are converged to about 5%, except beside narrow peaks and in dips. Those at the Fermi level are averaged over about 0.1 eV, so beside a steep edge they take in its tail.", "The rest of the states lies in shells that aren't named, such as most elements' outer s, or in no orbital, as between the atoms. Most metals' empty p shells aren't projected on, so their neighbours' counts and shares take in part of that weight.", "The empty d shell of Ra is projected on for the shares, and not for the counts.", "The d shell of Ra is wide enough to take in part of the neighbours' states, so its weight at the Fermi level can be too high.", "These states are calculated without spin–orbit coupling, which would split Bi 6p and Ir 5d.", "The remaining notes are on the crystal's structure and ground state.", "Nearly all the compounds of Ra from which the hull is built are copies of like elements' compounds, so a missing competing phase is likelier than usual.", "Without a U, r²SCAN can turn an insulating oxide or halide with moments into a metal.", "The magnetic orders were compared without spin–orbit coupling, which is strong on Ir, and can change which is lowest.", "r²SCAN can give a metal moments that are too large, or that the real one lacks, and can choose the wrong order."], "structure": {"cell": {"a": 8.576}, "sites": [["Ra", "8c", 0.25, 0.25, 0.25], ["Bi", "4a", 0, 0, 0], ["Ir", "4b", 0.5, 0.5, 0.5], ["O", "24e", 0.2689, 0, 0]], "relaxed_in": "r²SCAN", "starting_structure": "a guess, made by putting other elements into another crystal's structure, with its cell estimated from like compounds, by learned potentials and a fit to DFT's volumes"}, "values": {"filled_shells": {"Bi 6s": {"electrons_per_atom": 1.7, "centre_eV": -9.08, "lower_mark_eV": -11.4, "upper_mark_eV": -1.7}, "Bi 6p": {"electrons_per_atom": 1.3, "centre_eV": -5.69, "lower_mark_eV": -8.3, "upper_mark_eV": -2.5}, "Ir 5d": {"electrons_per_atom": 6.4, "centre_eV": -4.46, "lower_mark_eV": -7.0, "upper_mark_eV": -0.5}, "O 2p": {"electrons_per_atom": 5.1, "centre_eV": -3.6, "lower_mark_eV": -6.9, "upper_mark_eV": -1.7}}, "states_at_the_fermi_level_per_eV_per_atom": 0.35, "mean_states_per_eV_per_atom_in_ranges_from_the_fermi_level": {"−1.5 to 0 eV": 0.3, "−0.3 to 0 eV": 0.3, "0 to 0.3 eV": 0.56, "0 to 1.5 eV": 0.13}, "shares_at_the_fermi_level_percent": {"Ir 5d": 54, "O 2p": 37, "Ra 6d": 4, "Bi 6p": 1, "the rest": 3}, "states_at_the_fermi_level_per_eV_per_atom_of_its_element": {"Ra 6d": 0.069, "Bi 6s": 0.001, "Bi 6p": 0.046, "Ir 5d": 1.87, "O 2p": 0.22}}, "ground_state": {"method": "r²SCAN", "program": "our DFT code", "energy_above_hull_meV_per_atom": 16, "magnetic_order": "ferromagnetic"}, "notes_on_the_results": {"notes": ["Within 1.5 eV of the Fermi level the density of states, per eV and atom and averaged over about 0.1 eV, is highest (0.71) at −0.85 eV. It stays above half of that from −1.03 to −0.68 eV. Within 1.5 eV of the Fermi level it is lowest (0.000) at +1.05 eV.", "The remaining notes are on the crystal's structure and ground state.", "The crystal's relaxation began in space group P-1 with 10 atoms in the primitive cell, and ended within 0.03 Å of the higher symmetry of space group Fm-3m.", "Spin–orbit coupling takes the ground state's density of states at the Fermi level from 0.35 to 0.15 per eV per atom."]}, "run_times": {"this_property": ["Our DFT code, r²SCAN single point with density of states, 2 runs (10 atoms, 7×7×7 k-mesh, 13×13×13 k-mesh for the density of states, spin-polarised): 1.7 to 2.0 min each on 16 vCPUs.", "Of these, the runs added for the analysis of the shells (methods run: r²SCAN) used 27 vCPU-minutes.", "Of these, the runs added for the analysis of the Fermi level (methods run: r²SCAN) used 33 vCPU-minutes.", "A calculation may also rest on runs that weren't added for it."]}}